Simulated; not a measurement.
{"subject": "Diffusion of C as an interstitial along the coincidence interface of C54 TiSi2(001) with Ta-terminated WC-type TaN(0001)", "series": ["Interstitials diffusing along the coincidence interface of C54 TiSi2(001) with Ta-terminated WC-type TaN(0001), in which the moving element changes", "Diffusion of C as an interstitial along interfaces of TiSi2 (C54), in which the liner or cap changes"], "method": "Plane-wave PAW r²SCAN, at a cutoff of 510 eV, with no spin–orbit coupling, zero-point energy, tunnelling or entropy. The periodic cell has 259 sites and one defect, 12.6 Å from its images. Its size is fixed, as are the atoms at its second interface, 13.0 Å away through the TiSi2 and 11.2 Å on the other side. The perfect crystal's cell has 96 sites, and meshes that are about as dense. A learned potential proposed the defect's forms and the hops between them, some of several atoms at once, from 4.5 Å into the TiSi2, where heights are negative, to 1.0 Å beyond the interface. The guest wasn't tried on the sites of the TaN or inside that, where it may lie lower. An optimiser of ours then relaxed on r²SCAN's forces the forms that might be lowest, and the forms and saddles of the lowest routes, aiming at 0.03 eV/Å, on 4 k-points and with a Gaussian smearing of 0.25 eV. Those runs had no spin. For some lesser hop it found only a path that stays under the route's top, and no saddle. Hops in which atoms pass from site to site in a ring round the cell, or that take an antisite about half its width from the rest of the defect, were left out. Each relaxed hop was traced from end to end, in steps that move no atom by more than about 1 Å, so a short one may have no points but its ends and its top. No frequencies were calculated. Each energy is a single point on 19 k-points, with a search for lower electronic states, extrapolated from a smearing of 0.15 eV. There the program solves a few k-points and interpolates to the rest, and the search's trials take a coarser mesh. The other methods are such single points on r²SCAN's deciding structures, on 19 k-points, scaled to their own volume of TiSi2: PBEsol (480 eV, lengths × 0.996) and RPBE (480 eV, lengths × 1.0114). Lengths, charges and moments are r²SCAN's. A route is a chain of hops that carries C on without end, at least partly along the named direction, and its migration barrier is its highest point over that defect's lowest form. Each migration barrier counts from the lowest state in its own cell, so where the interface binds the mover it can have a higher one than the crystal and still carry more.", "known_errors": "In random cases without a gap, a second search, twice as hard and on another potential, changed the easiest direction's value by 0.03 eV on average (2% of the mean value), and by over 0.1 eV in 4 of 32, and the other direction's by 0.02 eV on average (1% of the mean value), and by over 0.1 eV in 3 of 32. In tests, mostly of metals' grain boundaries, a new search in a cell of about twice the area changed the easiest direction's value by 0.15 eV on average (8% of the mean value), and by over 0.1 eV in 7 of 12, and the other direction's by 0.13 eV on average (6% of the mean value), and by over 0.1 eV in 3 of 11. One ordered boundary or interface at 0 K isn't a real one, which is more disordered and has many routes.", "lab_check": "This sort missed its lab check, of activation energies along wires' interfaces. Differences between liners or caps were off by 0.39 eV, or 128% of their measured size. Real liners and caps are often amorphous, and ours are crystals.", "clean_interface": {"method": "r²SCAN", "surface_cells_of_wire_and_partner": [7, 19], "angle_between_their_shortest_lattice_vectors_deg": 4.2, "wire_strain_percent": 0, "partner_principal_strains_percent": [-1.2, -1.8], "wire_thickness_A": 13.0, "partner_thickness_A": 11.1, "wire_atoms_in_a_full_layer": 21, "wire_atoms_added_at_the_interface": 0, "wires_outer_layers": [{"atoms": 21, "spacing_from_the_partners_first_layer_A": 2.35}], "pairs_across_the_interface": {"Si-N": {"shortest_A": 3.7}, "Si-Ta": {"shortest_A": 2.55, "within_3.37_A": {"pairs_per_nm2": 26.2, "mean_A": 2.8}}, "Ti-N": {"shortest_A": 3.95}, "Ti-Ta": {"shortest_A": 2.62, "within_3.96_A": {"pairs_per_nm2": 21.8, "mean_A": 3.23}}}, "work_of_separation_J_m2": 4.22, "work_of_parting_one_layer_within_the_wire_J_m2": 2.88, "found_by": "learned potentials' searches over translations and the number of the wire's formula units, with the lowest forms relaxed in r²SCAN. The orientation and termination were chosen, and the interface was kept sharp."}, "doubts": ["Some of these results are doubtful; see the notes after them."], "in_the_perfect_crystal": [{"defect": "C as an interstitial", "searched": {"PET-MAD": {"starts": 45, "forms": 7, "paths": 234}, "r²SCAN": {"forms": 3, "paths": 7, "further_tops_looked_at": 30}}, "forms": [{"form": "A", "C": {"neighbours_A": {"Si": [1.91, 1.92, 2.01, 2.01]}, "next_atom_beyond_those_A": 2.51, "Voronoi_volume_A3": 8.9, "Bader_charge_e": -2.71}, "over_the_lowest_form_eV": {"r²SCAN": 0.0}}, {"form": "B", "C": {"neighbours_A": {"Si": [1.85, 2.0, 2.02], "Ti": [1.92]}, "next_atom_beyond_those_A": 2.43, "Voronoi_volume_A3": 9.4, "Bader_charge_e": -2.38}, "over_the_lowest_form_eV": {"r²SCAN": 0.9}}], "main_hops": [{"hop": 1, "between_forms": ["B", "B"], "atoms_that_move_A": [["C", 1.33]], "C_at_the_top": {"neighbours_A": {"Si": [1.79, 2.2, 2.32], "Ti": [1.89, 2.35, 2.35]}, "next_atom_beyond_those_A": 2.77, "Voronoi_volume_A3": 9.6, "Bader_charge_e": -1.97}, "top_over_its_two_ends_eV": {"r²SCAN": [0.04, 0.04]}, "top_over_the_lowest_form_eV": {"r²SCAN": 0.93}}, {"hop": 2, "between_forms": ["A", "B"], "atoms_that_move_A": [["C", 1.19]], "C_at_the_top": {"neighbours_A": {"Si": [1.89, 1.89, 1.99], "Ti": [2.0]}, "next_atom_beyond_those_A": 2.35, "Voronoi_volume_A3": 9.4, "Bader_charge_e": -2.46}, "top_over_its_two_ends_eV": {"r²SCAN": [0.98, 0.08]}, "top_over_the_lowest_form_eV": {"r²SCAN": 0.98}}], "lowest_route_in_any_direction": {"hops_in_a_repeat": 6, "repeat_A": 4.78, "highest_hop": 2, "migration_barrier_eV": {"r²SCAN": 0.98, "PBEsol": 0.94, "RPBE": 0.84}}}], "at_the_interface": [{"defect": "C as an interstitial", "searched": {"PET-MAD": {"starts": 224, "forms": 86, "paths": 330}, "r²SCAN": {"forms": 12, "paths": 8, "further_tops_looked_at": 2}}, "forms": [{"form": "A", "C": {"height_A": -0.35, "neighbours_A": {"Si": [1.88, 1.92], "Ta": [2.16, 2.31, 2.34], "Ti": [2.37, 2.43]}, "next_atom_beyond_those_A": 2.99, "Voronoi_volume_A3": 9.6, "Bader_charge_e": -2.47, "moment_muB": -0.0}, "over_the_lowest_form_eV": {"r²SCAN": 0.0}}, {"form": "B", "C": {"height_A": -0.21, "neighbours_A": {"Si": [1.92, 2.02], "Ti": [2.04], "Ta": [2.15, 2.24, 2.25]}, "next_atom_beyond_those_A": 2.88, "Voronoi_volume_A3": 9.5, "Bader_charge_e": -2.32, "moment_muB": -0.0}, "over_the_lowest_form_eV": {"r²SCAN": 0.01}}, {"form": "C", "C": {"height_A": -0.21, "neighbours_A": {"Si": [1.92, 1.99], "Ti": [2.07], "Ta": [2.19, 2.2, 2.21]}, "next_atom_beyond_those_A": 2.87, "Voronoi_volume_A3": 9.3, "Bader_charge_e": -2.34, "moment_muB": -0.0}, "over_the_lowest_form_eV": {"r²SCAN": 0.31}}, {"form": "D", "C": {"height_A": -0.26, "neighbours_A": {"Si": [1.87, 1.94], "Ta": [2.21, 2.24, 2.24], "Ti": [2.34]}, "next_atom_beyond_those_A": 2.73, "Voronoi_volume_A3": 9.8, "Bader_charge_e": -2.42, "moment_muB": -0.0}, "over_the_lowest_form_eV": {"r²SCAN": 0.4}}, {"form": "E", "C": {"height_A": -0.11, "neighbours_A": {"Si": [1.87], "Ti": [2.04], "Ta": [2.11, 2.11, 2.18]}, "next_atom_beyond_those_A": 2.55, "Voronoi_volume_A3": 9.7, "Bader_charge_e": -2.07, "moment_muB": 0.0}, "over_the_lowest_form_eV": {"r²SCAN": 0.55}}, {"form": "F", "C": {"height_A": -0.3, "neighbours_A": {"Si": [1.85, 1.98]}, "next_atom_beyond_those_A": 2.21, "Voronoi_volume_A3": 10.0, "Bader_charge_e": -2.37, "moment_muB": -0.0}, "atoms_between_sites": ["C", "Si"], "host_atoms_well_off_their_sites": 1, "over_the_lowest_form_eV": {"r²SCAN": 0.63}}, {"form": "G", "C": {"height_A": -0.23, "neighbours_A": {"Si": [1.94, 1.95], "Ti": [2.03], "Ta": [2.2, 2.24, 2.24]}, "next_atom_beyond_those_A": 3.21, "Voronoi_volume_A3": 9.3, "Bader_charge_e": -2.46, "moment_muB": -0.0}, "over_the_lowest_form_eV": {"r²SCAN": 0.85}}, {"form": "H", "C": {"height_A": -0.35, "neighbours_A": {"Si": [1.87, 1.89], "Ta": [2.23, 2.27, 2.32], "Ti": [2.35, 2.37]}, "next_atom_beyond_those_A": 3.33, "Voronoi_volume_A3": 9.4, "Bader_charge_e": -2.57, "moment_muB": -0.0}, "atoms_between_sites": ["C", "Si", "Si", "Ti"], "host_atoms_well_off_their_sites": 3, "over_the_lowest_form_eV": {"r²SCAN": 0.85}}, {"form": "I", "C": {"height_A": -0.13, "neighbours_A": {"Si": [1.88, 2.42], "Ti": [2.05], "Ta": [2.12, 2.16, 2.19]}, "next_atom_beyond_those_A": 2.93, "Voronoi_volume_A3": 9.8, "Bader_charge_e": -2.18, "moment_muB": 0.0}, "over_the_lowest_form_eV": {"r²SCAN": 0.99}}], "main_hops": [{"hop": 1, "between_forms": ["H", "E"], "atoms_that_move_A": [["C", 1.54]], "C_at_the_top": {"height_A": -0.27, "neighbours_A": {"Si": [1.82, 2.13], "Ta": [2.04, 2.2], "Ti": [2.16]}, "next_atom_beyond_those_A": 2.9, "Voronoi_volume_A3": 10.1, "Bader_charge_e": -2.24, "moment_muB": -0.0}, "top_over_its_two_ends_eV": {"r²SCAN": [0.23, 0.53]}, "top_over_the_lowest_form_eV": {"r²SCAN": 1.08}}, {"hop": 2, "between_forms": ["D", "I"], "atoms_that_move_A": [["C", 1.66]], "C_at_the_top": {"height_A": -0.23, "neighbours_A": {"Si": [1.83, 2.21], "Ta": [2.03, 2.18], "Ti": [2.14]}, "next_atom_beyond_those_A": 2.82, "Voronoi_volume_A3": 10.2, "Bader_charge_e": -2.19, "moment_muB": 0.0}, "top_over_its_two_ends_eV": {"r²SCAN": [0.86, 0.26]}, "top_over_the_lowest_form_eV": {"r²SCAN": 1.25}}, {"hop": 3, "between_forms": ["F", "G"], "atoms_that_move_A": [["C", 1.83], ["Si", 0.85]], "C_at_the_top": {"height_A": -0.19, "neighbours_A": {"Si": [1.85], "Ta": [2.02, 2.2], "Ti": [2.07]}, "next_atom_beyond_those_A": 2.58, "Voronoi_volume_A3": 10.3, "Bader_charge_e": -2.03, "moment_muB": 0.0}, "top_over_its_two_ends_eV": {"r²SCAN": [1.04, 0.82]}, "top_over_the_lowest_form_eV": {"r²SCAN": 1.67}}, {"hop": 4, "between_forms": ["F", "C"], "atoms_that_move_A": [["C", 2.56], ["Si", 0.86]], "C_at_the_top": {"height_A": -0.28, "neighbours_A": {"Si": [1.84, 2.34], "Ta": [2.03, 2.29], "Ti": [2.07]}, "next_atom_beyond_those_A": 2.72, "Voronoi_volume_A3": 10.2, "Bader_charge_e": -2.06, "moment_muB": 0.0}, "top_over_its_two_ends_eV": {"r²SCAN": [1.25, 1.57]}, "top_over_the_lowest_form_eV": {"r²SCAN": 1.88}}], "lowest_route_along_[110]": {"hops_in_a_repeat": 11, "repeat_A": {"[110]": 2.32, "the normal to [110]": 12.4}, "highest_hop": 4, "migration_barrier_eV": {"r²SCAN": 1.88, "PBEsol": 1.84, "RPBE": 1.71}}, "lowest_route_along_the_normal_to_[110]": {"hops_in_a_repeat": 11, "repeat_A": {"[110]": 2.32, "the normal to [110]": 12.4}, "highest_hop": 4, "migration_barrier_eV": {"r²SCAN": 1.88, "PBEsol": 1.84, "RPBE": 1.71}}}], "result": {"in the perfect crystal": {"migration_barrier_eV": {"r²SCAN": 0.98, "PBEsol": 0.94, "RPBE": 0.84}}, "along [110]": {"migration_barrier_eV": {"r²SCAN": 1.88, "PBEsol": 1.84, "RPBE": 1.71}}, "along the normal to [110]": {"migration_barrier_eV": {"r²SCAN": 1.88, "PBEsol": 1.84, "RPBE": 1.71}}, "segregation_energy_eV_negative_if_bound": {"r²SCAN": -2.19, "PBEsol": -2.2, "RPBE": -2.14}, "easiest_top_over_the_lowest_state_in_the_perfect_crystal_eV": {"r²SCAN": -0.31, "PBEsol": -0.35, "RPBE": -0.42}, "easiest_direction_less_the_perfect_crystal_eV": {"r²SCAN": 0.9, "PBEsol": 0.9, "RPBE": 0.88}, "agreement": "The methods agree on the sign. In r²SCAN, PBEsol and RPBE the migration barrier is higher along the interface. They span 0.02 eV, or 2% of the largest.", "with_the_segregation_energy_counted": {"about": "That difference plus the segregation energy is the change in the activation energy of the flux that this defect carries, while it's dilute and in equilibrium with the perfect crystal. A strongly bound one soon fills its sites, and then gains less. Another defect may carry more.", "easiest_direction_less_the_perfect_crystal_eV": {"r²SCAN": -1.28, "PBEsol": -1.3, "RPBE": -1.26}, "agreement": "The methods agree on the sign. In r²SCAN, PBEsol and RPBE that flux has a lower activation energy along the interface. They span 0.04 eV, or 3% of the largest."}, "log10_rates": {"about": "The common logarithm of (kT/h) exp(−E/kT), per second, with that migration barrier as E. The prefactor is assumed, and entropies and correlation are left out, so it may be off by a few powers of ten. It's for a defect that is already there.", "at_100_C": {"easiest direction": {"r²SCAN": -12.5, "PBEsol": -12.0, "RPBE": -10.2, "spread": 2.3}, "perfect crystal": {"r²SCAN": -0.3, "PBEsol": 0.2, "RPBE": 1.5, "spread": 1.8}}, "at_400_C": {"easiest direction": {"r²SCAN": -0.9, "PBEsol": -0.6, "RPBE": 0.3, "spread": 1.2}, "perfect crystal": {"r²SCAN": 5.8, "PBEsol": 6.1, "RPBE": 6.9, "spread": 1.1}}}}, "structures": {"of": "C as an interstitial, at the interface, relaxed in r²SCAN", "cell_A": [[11.873, 4.1324, 0.0], [2.3153, 12.3972, 0.0], [0.4343, 0.3208, 24.1686]], "interface_at_z_A": 12.08, "symbols": "Ti Si Si Ti Si Si Ti Si Si Ti Si Si Ti Si Si Ti Si Si Ti Si Si N N N N N N N N N N N N N N N N N N N Ta Ta Ta Ta Ta Ta Ta Ta Ta Ta Ta Ta Ta Ta Ta Ta Ta Ta Ta Ti Si Si Ti Si Si Ti Si Si Ti Si Si Ti Si Si Ti Si Si Ti Si Si Ti Si Si Ti Si Si Ti Si Si Ti Si Si Ti Si Si Ti Si Si Ti Si Si Ti Si Si Ti Si Si Ti Si Si Ti Si Si Ti Si Si Ti Si Si Ti Si Si Ti Si Si Ti Si Si Ti Si Si Ti Si Si Ti Si Si Ti Si Si Ti Si Si Ti Si Si Ti Si Si Ti Si Si Ti Si Si Ti Si Si Ti Si Si Ti Si Si Ta Ta Ta Ta Ta Ta Ta Ta Ta Ta Ta Ta Ta Ta Ta Ta Ta Ta Ta N N N N N N N N N N N N N N N N N N N Ta Ta Ta Ta Ta Ta Ta Ta Ta Ta Ta Ta Ta Ta Ta Ta Ta Ta Ta N N N N N N N N N N N N N N N N N N N Ta Ta Ta Ta Ta Ta Ta Ta Ta Ta Ta Ta Ta Ta Ta Ta Ta Ta Ta C", "lowest_form_A": [[2.33, 12.21, 0.25], [2.21, 9.55, 0.19], [5.03, 10.94, 24.16], [2.36, 3.86, 0.28], [2.34, 1.17, 0.48], [4.65, 2.37, 0.06], [7.1, 4.07, 0.21], [9.69, 13.97, 24.17], [11.64, 14.68, 0.18], [4.45, 7.8, 0.21], [4.65, 5.15, 0.07], [6.91, 6.72, 0.06], [9.18, 8.05, 0.25], [9.68, 5.18, 0.04], [11.97, 6.69, 0.05], [6.93, 12.13, 0.25], [6.89, 9.52, 0.03], [9.19, 10.7, 0.47], [11.47, 12.01, 0.26], [11.53, 9.24, 0.04], [1.86, 6.78, 0.02], [4.45, 2.2, 20.54], [9.67, 14.34, 20.48], [6.08, 4.59, 20.5], [4.84, 7.21, 20.48], [8.96, 4.38, 20.5], [7.69, 6.99, 20.48], [6.47, 9.6, 20.47], [14.16, 16.54, 20.51], [10.56, 6.76, 20.51], [9.32, 9.38, 20.54], [8.06, 11.98, 20.53], [1.58, 2.39, 20.55], [12.2, 9.17, 20.5], [10.94, 11.77, 20.55], [3.2, 4.79, 20.52], [1.98, 7.4, 20.51], [12.56, 14.17, 20.53], [3.54, 9.81, 20.48], [5.16, 12.2, 20.52], [2.96, 1.46, 22.1], [8.16, 13.65, 21.95], [4.6, 3.89, 22.01], [3.4, 6.44, 21.97], [7.45, 3.58, 21.88], [6.2, 6.26, 21.99], [4.95, 8.91, 21.86], [12.64, 15.89, 22.02], [8.99, 6.06, 21.97], [7.8, 8.62, 21.98], [6.56, 11.26, 21.94], [11.89, 5.79, 21.98], [10.73, 8.45, 21.97], [9.44, 11.04, 22.1], [1.68, 4.06, 21.97], [12.37, 10.84, 21.98], [11.09, 13.46, 21.98], [2.1, 9.03, 22.01], [3.63, 11.43, 21.97], [12.86, 14.18, 2.37], [3.29, 8.65, 2.29], [3.42, 11.44, 2.38], [1.02, 1.81, 2.4], [5.76, 12.78, 2.43], [3.48, 3.14, 2.38], [8.13, 14.19, 2.31], [10.43, 12.79, 2.4], [8.24, 3.17, 2.3], [3.36, 5.91, 2.22], [5.74, 4.51, 2.29], [5.79, 7.31, 2.28], [8.18, 5.92, 2.21], [10.53, 4.5, 2.31], [10.56, 7.29, 2.27], [5.72, 10.04, 2.28], [8.05, 8.69, 2.36], [8.09, 11.46, 2.42], [10.51, 10.02, 2.39], [0.97, 4.54, 2.29], [12.85, 11.46, 2.32], [3.36, 10.02, 4.45], [3.42, 7.28, 4.42], [5.71, 8.62, 4.42], [3.42, 1.79, 4.53], [5.76, 11.4, 4.48], [8.08, 12.82, 4.51], [10.48, 14.2, 4.48], [10.51, 11.43, 4.49], [12.83, 12.78, 4.47], [5.78, 5.9, 4.44], [5.84, 3.19, 4.47], [8.12, 4.53, 4.44], [10.54, 5.91, 4.44], [12.88, 15.57, 4.48], [1.01, 0.38, 4.48], [8.11, 10.03, 4.49], [8.19, 7.28, 4.42], [10.47, 8.62, 4.49], [12.88, 10.04, 4.46], [1.07, 3.21, 4.5], [3.36, 4.54, 4.45], [2.18, 7.93, 6.57], [4.52, 6.53, 6.57], [4.58, 9.3, 6.53], [4.56, 12.1, 6.58], [6.91, 10.74, 6.59], [6.97, 13.51, 6.64], [9.31, 12.12, 6.61], [11.66, 10.7, 6.59], [11.7, 13.48, 6.58], [4.58, 3.82, 6.62], [6.93, 2.46, 6.64], [7.0, 5.2, 6.61], [9.35, 3.83, 6.62], [2.15, 10.7, 6.57], [11.75, 5.26, 6.59], [6.93, 7.94, 6.54], [9.28, 6.54, 6.57], [9.35, 9.35, 6.59], [11.69, 7.96, 6.63], [2.16, 2.47, 6.64], [2.23, 5.2, 6.62], [4.57, 7.93, 8.69], [4.64, 5.23, 8.76], [6.88, 6.59, 8.68], [6.95, 12.1, 8.77], [6.93, 9.36, 8.64], [9.24, 10.7, 8.69], [11.67, 12.09, 8.69], [11.67, 9.38, 8.76], [2.11, 6.55, 8.75], [7.01, 3.83, 8.86], [9.39, 13.5, 8.77], [11.7, 14.8, 8.76], [14.04, 16.24, 8.68], [2.27, 9.32, 8.66], [4.59, 10.64, 8.61], [9.34, 7.93, 8.68], [9.4, 5.19, 8.8], [11.68, 6.59, 8.8], [2.18, 3.83, 8.85], [2.31, 1.08, 8.7], [4.58, 2.44, 8.8], [3.27, 5.65, 10.84], [5.75, 4.62, 11.01], [5.8, 7.46, 11.0], [5.69, 10.02, 10.83], [8.03, 8.62, 10.6], [8.06, 11.51, 11.06], [10.3, 9.93, 10.82], [12.54, 8.79, 11.07], [12.87, 11.59, 10.88], [8.25, 14.36, 10.87], [10.44, 12.59, 10.9], [8.52, 3.05, 11.03], [13.12, 14.26, 10.82], [3.38, 8.27, 10.91], [3.55, 11.48, 10.57], [8.02, 5.96, 10.81], [10.75, 4.62, 11.01], [10.35, 7.17, 11.03], [1.18, 1.7, 10.82], [5.76, 12.65, 11.03], [3.45, 3.04, 11.0], [3.0, 1.51, 13.25], [8.16, 13.61, 13.38], [4.58, 3.87, 13.25], [3.32, 6.53, 13.34], [7.38, 3.68, 13.26], [6.18, 6.24, 13.25], [4.92, 8.89, 13.26], [12.57, 15.81, 13.26], [9.11, 6.07, 13.27], [7.82, 8.66, 13.14], [6.57, 11.28, 13.3], [11.94, 5.83, 13.28], [10.75, 8.45, 13.27], [9.47, 11.08, 13.26], [1.78, 4.05, 13.28], [12.34, 10.78, 13.25], [11.02, 13.5, 13.22], [2.02, 9.07, 13.27], [3.66, 11.53, 13.2], [4.47, 2.21, 14.76], [9.66, 14.39, 14.74], [6.07, 4.6, 14.75], [4.84, 7.22, 14.74], [8.94, 4.38, 14.73], [7.7, 7.0, 14.69], [6.43, 9.59, 14.7], [14.14, 16.55, 14.71], [10.58, 6.79, 14.75], [9.33, 9.38, 14.69], [8.06, 11.96, 14.77], [1.59, 2.41, 14.74], [12.24, 9.14, 14.74], [10.94, 11.78, 14.72], [3.22, 4.82, 14.76], [1.92, 7.42, 14.76], [12.55, 14.16, 14.73], [3.54, 9.83, 14.72], [5.16, 12.22, 14.72], [2.97, 1.47, 16.18], [8.17, 13.65, 16.2], [4.58, 3.87, 16.18], [3.32, 6.48, 16.18], [7.46, 3.65, 16.17], [6.2, 6.27, 16.16], [4.94, 8.88, 16.16], [12.66, 15.83, 16.16], [9.08, 6.05, 16.16], [7.82, 8.65, 16.14], [6.55, 11.26, 16.17], [11.96, 5.82, 16.17], [10.7, 8.44, 16.17], [9.44, 11.04, 16.18], [1.71, 4.08, 16.18], [12.32, 10.83, 16.17], [11.05, 13.43, 16.17], [2.05, 9.09, 16.17], [3.66, 11.49, 16.16], [4.46, 2.19, 17.64], [9.67, 14.37, 17.62], [6.08, 4.59, 17.62], [4.82, 7.2, 17.61], [8.96, 4.38, 17.61], [7.7, 6.99, 17.61], [6.44, 9.6, 17.61], [14.16, 16.55, 17.62], [10.58, 6.77, 17.62], [9.32, 9.38, 17.62], [8.06, 11.98, 17.63], [1.59, 2.41, 17.64], [12.2, 9.16, 17.63], [10.94, 11.77, 17.63], [3.2, 4.81, 17.63], [1.94, 7.42, 17.63], [12.55, 14.16, 17.62], [3.55, 9.82, 17.61], [5.16, 12.21, 17.62], [2.96, 1.47, 19.1], [8.17, 13.64, 19.08], [4.58, 3.86, 19.08], [3.33, 6.47, 19.07], [7.47, 3.64, 19.06], [6.2, 6.26, 19.06], [4.94, 8.87, 19.05], [12.66, 15.82, 19.07], [9.08, 6.04, 19.07], [7.82, 8.66, 19.06], [6.56, 11.26, 19.07], [11.96, 5.82, 19.08], [10.7, 8.44, 19.08], [9.44, 11.04, 19.1], [1.7, 4.08, 19.08], [12.32, 10.82, 19.08], [11.05, 13.43, 19.08], [2.06, 9.09, 19.07], [3.67, 11.48, 19.07], [3.5, 9.96, 11.73]], "top_of_the_easiest_route_A": [[2.33, 12.21, 0.25], [2.21, 9.55, 0.19], [5.03, 10.94, 24.16], [2.36, 3.86, 0.28], [2.34, 1.17, 0.48], [4.65, 2.37, 0.06], [7.1, 4.07, 0.21], [9.69, 13.97, 24.17], [11.64, 14.68, 0.18], [4.45, 7.8, 0.21], [4.65, 5.15, 0.07], [6.91, 6.72, 0.06], [9.18, 8.05, 0.25], [9.68, 5.18, 0.04], [11.97, 6.69, 0.05], [6.93, 12.13, 0.25], [6.89, 9.52, 0.03], [9.19, 10.7, 0.47], [11.47, 12.01, 0.26], [11.53, 9.24, 0.04], [1.86, 6.78, 0.02], [4.45, 2.2, 20.54], [9.67, 14.34, 20.48], [6.08, 4.59, 20.5], [4.84, 7.21, 20.48], [8.96, 4.38, 20.5], [7.69, 6.99, 20.48], [6.47, 9.6, 20.47], [14.16, 16.54, 20.51], [10.56, 6.76, 20.51], [9.32, 9.38, 20.54], [8.06, 11.98, 20.53], [1.58, 2.39, 20.55], [12.2, 9.17, 20.5], [10.94, 11.77, 20.55], [3.2, 4.79, 20.52], [1.98, 7.4, 20.51], [12.56, 14.17, 20.53], [3.54, 9.81, 20.48], [5.16, 12.2, 20.52], [2.96, 1.46, 22.1], [8.16, 13.65, 21.95], [4.6, 3.89, 22.01], [3.4, 6.44, 21.97], [7.45, 3.58, 21.88], [6.2, 6.26, 21.99], [4.95, 8.91, 21.86], [12.64, 15.89, 22.02], [8.99, 6.06, 21.97], [7.8, 8.62, 21.98], [6.56, 11.26, 21.94], [11.89, 5.79, 21.98], [10.73, 8.45, 21.97], [9.44, 11.04, 22.1], [1.68, 4.06, 21.97], [12.37, 10.84, 21.98], [11.09, 13.46, 21.98], [2.1, 9.03, 22.01], [3.63, 11.43, 21.97], [12.86, 14.17, 2.36], [3.29, 8.64, 2.29], [3.42, 11.44, 2.37], [1.02, 1.81, 2.39], [5.76, 12.77, 2.42], [3.48, 3.14, 2.38], [8.13, 14.18, 2.31], [10.43, 12.78, 2.41], [8.25, 3.17, 2.3], [3.36, 5.9, 2.21], [5.75, 4.5, 2.28], [5.79, 7.31, 2.28], [8.18, 5.91, 2.2], [10.54, 4.49, 2.3], [10.57, 7.29, 2.26], [5.72, 10.04, 2.28], [8.05, 8.68, 2.36], [8.1, 11.46, 2.42], [10.51, 10.01, 2.39], [0.97, 4.54, 2.29], [12.85, 11.46, 2.32], [3.38, 10.01, 4.44], [3.44, 7.27, 4.42], [5.72, 8.62, 4.41], [3.43, 1.78, 4.52], [5.78, 11.39, 4.47], [8.1, 12.81, 4.51], [10.5, 14.2, 4.48], [10.53, 11.42, 4.5], [12.86, 12.78, 4.47], [5.78, 5.9, 4.43], [5.85, 3.18, 4.47], [8.13, 4.53, 4.41], [10.55, 5.9, 4.42], [12.91, 15.56, 4.46], [1.03, 0.38, 4.47], [8.13, 10.02, 4.5], [8.2, 7.27, 4.41], [10.49, 8.6, 4.49], [12.9, 10.03, 4.46], [1.08, 3.2, 4.5], [3.37, 4.53, 4.45], [2.2, 7.91, 6.57], [4.54, 6.53, 6.58], [4.61, 9.28, 6.53], [4.57, 12.09, 6.56], [6.92, 10.72, 6.59], [6.99, 13.5, 6.64], [9.32, 12.1, 6.61], [11.67, 10.68, 6.6], [11.72, 13.46, 6.58], [4.6, 3.82, 6.62], [6.94, 2.45, 6.64], [7.01, 5.2, 6.59], [9.36, 3.81, 6.56], [2.17, 10.68, 6.54], [11.76, 5.24, 6.56], [6.96, 7.94, 6.53], [9.3, 6.52, 6.56], [9.37, 9.33, 6.59], [11.7, 7.94, 6.64], [2.18, 2.45, 6.64], [2.25, 5.18, 6.62], [4.58, 7.93, 8.75], [4.66, 5.22, 8.75], [6.89, 6.59, 8.67], [6.98, 12.08, 8.78], [6.98, 9.33, 8.64], [9.28, 10.68, 8.68], [11.72, 12.08, 8.7], [11.7, 9.36, 8.76], [2.15, 6.54, 8.75], [7.04, 3.84, 8.85], [9.41, 13.46, 8.78], [11.73, 14.82, 8.72], [14.1, 16.21, 8.63], [2.27, 9.33, 8.65], [4.66, 10.63, 8.59], [9.38, 7.89, 8.7], [9.43, 5.18, 8.67], [11.7, 6.52, 8.78], [2.2, 3.82, 8.85], [2.34, 1.05, 8.69], [4.59, 2.43, 8.79], [3.37, 5.71, 10.85], [5.8, 4.59, 11.01], [5.7, 7.4, 11.01], [5.8, 10.01, 10.81], [8.06, 8.55, 10.62], [8.09, 11.52, 11.08], [10.31, 9.89, 10.82], [12.64, 8.92, 11.07], [13.02, 11.53, 10.86], [8.22, 14.32, 10.85], [10.51, 12.53, 10.91], [8.4, 2.85, 10.97], [13.02, 14.15, 10.79], [3.44, 8.56, 11.06], [3.6, 11.34, 10.54], [8.08, 5.89, 10.78], [11.1, 4.26, 10.94], [10.56, 7.14, 11.03], [1.22, 1.72, 10.8], [5.81, 12.66, 11.03], [3.46, 3.07, 11.0], [2.98, 1.5, 13.23], [8.15, 13.61, 13.38], [4.59, 3.87, 13.24], [3.32, 6.51, 13.36], [7.38, 3.68, 13.25], [6.18, 6.24, 13.25], [4.94, 8.87, 13.29], [12.61, 15.83, 13.24], [9.06, 6.16, 13.41], [7.81, 8.69, 13.16], [6.54, 11.27, 13.3], [11.89, 5.84, 13.25], [10.75, 8.49, 13.27], [9.48, 11.1, 13.26], [1.78, 4.04, 13.28], [12.34, 10.8, 13.24], [11.03, 13.53, 13.23], [2.03, 9.04, 13.27], [3.64, 11.49, 13.12], [4.46, 2.2, 14.75], [9.66, 14.4, 14.74], [6.06, 4.6, 14.75], [4.83, 7.21, 14.76], [8.94, 4.4, 14.74], [7.66, 7.02, 14.76], [6.44, 9.61, 14.72], [14.14, 16.55, 14.69], [10.58, 6.8, 14.78], [9.32, 9.4, 14.7], [8.05, 11.96, 14.77], [1.56, 2.4, 14.72], [12.23, 9.15, 14.74], [10.95, 11.79, 14.72], [3.21, 4.82, 14.76], [1.92, 7.42, 14.77], [12.54, 14.16, 14.72], [3.54, 9.83, 14.7], [5.14, 12.21, 14.7], [2.96, 1.47, 16.17], [8.16, 13.66, 16.19], [4.58, 3.86, 16.18], [3.32, 6.48, 16.19], [7.46, 3.66, 16.17], [6.19, 6.27, 16.18], [4.93, 8.88, 16.16], [12.65, 15.84, 16.16], [9.07, 6.06, 16.21], [7.82, 8.67, 16.16], [6.54, 11.27, 16.17], [11.96, 5.83, 16.17], [10.7, 8.45, 16.18], [9.44, 11.05, 16.18], [1.7, 4.08, 16.18], [12.31, 10.83, 16.18], [11.05, 13.44, 16.17], [2.05, 9.1, 16.17], [3.66, 11.48, 16.14], [4.46, 2.19, 17.63], [9.67, 14.38, 17.62], [6.08, 4.59, 17.62], [4.82, 7.21, 17.62], [8.96, 4.37, 17.62], [7.69, 7.0, 17.63], [6.44, 9.6, 17.61], [14.16, 16.55, 17.61], [10.58, 6.77, 17.63], [9.32, 9.39, 17.62], [8.05, 11.98, 17.63], [1.58, 2.41, 17.63], [12.2, 9.16, 17.63], [10.94, 11.77, 17.63], [3.2, 4.8, 17.63], [1.94, 7.42, 17.63], [12.55, 14.16, 17.62], [3.55, 9.82, 17.61], [5.16, 12.21, 17.62], [2.96, 1.47, 19.1], [8.16, 13.65, 19.08], [4.58, 3.86, 19.08], [3.32, 6.47, 19.08], [7.46, 3.64, 19.06], [6.2, 6.26, 19.07], [4.94, 8.87, 19.05], [12.66, 15.82, 19.07], [9.08, 6.04, 19.08], [7.82, 8.66, 19.07], [6.55, 11.26, 19.07], [11.95, 5.82, 19.08], [10.7, 8.44, 19.08], [9.44, 11.04, 19.1], [1.7, 4.08, 19.08], [12.32, 10.83, 19.08], [11.05, 13.43, 19.08], [2.06, 9.09, 19.07], [3.67, 11.48, 19.06], [9.71, 5.11, 11.8]]}, "notes_on_the_results": {"doubts": ["For C as an interstitial, at the interface: in r²SCAN, the cell without the defect is magnetic, which may be an artefact.", "For C as an interstitial, at the interface: the final single point at its highest point along [110] is magnetic, which lowers it by 0.06 eV in r²SCAN, and it wasn't relaxed in that state.", "For C as an interstitial, at the interface: the final single point at its highest point along the normal to [110] is magnetic, which lowers it by 0.06 eV in r²SCAN, and it wasn't relaxed in that state."]}, "run_times": ["search for forms and paths on the learned potential PET-MAD (260 atoms): 7,220 s on 16 vCPUs (AMD EPYC).", "r²SCAN relaxations of forms, paths and saddles in the DFT code, 24 runs (260 atoms): 370 to 12,559 s each on 16 vCPUs (AMD EPYC, AMD EPYC 9755, Intel Xeon, Intel Xeon 6975P-C).", "search for forms and paths on the learned potential PET-MAD, 18 runs (97 to 260 atoms): 27 to 1,673 s each on 8 vCPUs (AMD EPYC, Intel Xeon).", "r²SCAN single point, with a search for lower electronic states, in the DFT code, 13 runs (260 atoms): 189 to 242 s each on one H100.", "PBEsol stresses of the perfect crystal, for its lattice, in the DFT code (6 atoms): 76 s on 16 vCPUs (AMD EPYC).", "PBEsol single point, with a search for lower electronic states, in the DFT code, 3 runs (260 atoms): 55 to 60 s each on one H100.", "RPBE stresses of the perfect crystal, for its lattice, in the DFT code (6 atoms): 59 s on 16 vCPUs (AMD EPYC).", "RPBE single point, with a search for lower electronic states, in the DFT code, 3 runs (260 atoms): 72 to 92 s each on one H100.", "r²SCAN single point, with a search for lower electronic states, in the DFT code (259 atoms): 185 s on one H200.", "PBEsol single point, with a search for lower electronic states, in the DFT code (259 atoms): 52 s on one H200.", "RPBE single point, with a search for lower electronic states, in the DFT code (259 atoms): 74 s on one H200.", "r²SCAN relaxations of forms, paths and saddles in the DFT code, 21 runs (97 atoms): 49 to 1,120 s each on 8 vCPUs (AMD EPYC, AMD EPYC 9755, Intel Xeon).", "r²SCAN single point, with a search for lower electronic states, in the DFT code, 5 runs (96 to 97 atoms): 404 to 663 s each on 8 vCPUs (AMD EPYC, AMD EPYC 9755, Intel Xeon).", "PBEsol single point, with a search for lower electronic states, in the DFT code, 4 runs (96 to 97 atoms): 241 to 385 s each on 8 vCPUs (AMD EPYC, AMD EPYC 9755).", "RPBE single point, with a search for lower electronic states, in the DFT code, 4 runs (96 to 97 atoms): 206 to 394 s each on 8 vCPUs (AMD EPYC, AMD EPYC 9755)."]}